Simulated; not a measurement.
{"formula": "Fr2CuF6", "space_group": "I4/mmm", "property": "relaxed structure and formation energy", "method": {"name": "r²SCAN", "program": "dft", "known_error": "On oxides and halides in our tests, it missed measured formation enthalpies by 0.07 eV per atom and volumes by 1% on average."}, "notes": ["A learned potential took the relaxation's first steps, and DFT finished it. No distortion of lower symmetry was looked for, except any that an order of spins or orbitals brings, so the crystal may be unstable against one.", "The values with spin–orbit coupling rest on a further run, with no atom moved and the spins started along c. All the others leave it out.", "The hull is built from a list of measured and predicted phases of these elements, in the same method. Most of those were relaxed by a learned potential and then loosely by DFT, which in a few left the potential's cell as it was.", "A label such as F1 counts that element's sites, in the structure's order.", "The formation energy is relative to bcc Fr (a calculated form, as the solid has never been made), fcc Cu and F₂ molecules.", "Nearly all the compounds of Fr from which the hull is built are copies of like elements' compounds, so a missing competing phase is likelier than usual.", "Francium has no stable isotope, so this crystal is radioactive.", "r²SCAN can choose the wrong magnetic order, or give one to a crystal that really has none."], "caution": "Some of these results are doubtful; see the notes after them.", "values": {"formation_energy_eV_per_atom": -2.181, "energy_above_hull_meV_per_atom": 0, "band_gap_eV": 0.35, "gap_is_direct": true, "least_direct_gap_eV": 0.35, "density_g_per_cm3": 5.44, "volume_Å3_per_atom": 21.14, "magnetic_order": "ferromagnetic", "kind_of_order_is_decided_in_this_method": false, "net_moment_μB_per_formula_unit": 1.0, "formation_energy_with_spin_orbit_eV_per_atom": -2.181, "band_gap_with_spin_orbit_eV": 0.36, "dimensions_of_bonding": 3, "is_polar": false, "nearest_neighbours_Å": {"Cu–F": 1.76, "Fr–F": 3.24}, "neighbours": {"Fr": "12 F (8 at 3.24 and 4 at 3.31 Å) [distorted FrF₁₂ cuboctahedron]", "Cu": "6 F (2 at 1.76 and 4 at 1.86 Å) [CuF₆ octahedron]", "F1": "1 Cu at 1.76 Å and 4 Fr at 3.31 Å", "F2": "1 Cu at 1.86 Å and 4 Fr at 3.24 Å"}, "shortest_distances_of_other_pairs_Å": {"Fr–Cu": 3.96}, "lowest_mixture_of_other_formulas": [{"formula": "Fr3CuF7", "space_group": "P4/mbm", "share_of_atoms": 0.611, "formation_energy_eV_per_atom": -2.297, "structure_is_by_analogy": true}, {"formula": "FrCuF5", "space_group": "Immm", "share_of_atoms": 0.389, "formation_energy_eV_per_atom": -1.876, "structure_is_by_analogy": true}], "energy_above_that_mixture_meV_per_atom": -47}, "structure": {"cell": {"a": 6.566, "c": 8.827}, "sites": [["Fr", "4d", 0, 0.5, 0.25], ["Cu", "2a", 0, 0, 0], ["F", "4e", 0, 0, 0.1989], ["F", "8h", 0.2004, 0.2004, 0]], "relaxed_in": "r²SCAN", "before_relaxation": {"source": "a guess, made by putting other elements into another crystal's structure, with its cell estimated from like compounds, by learned potentials and a fit to DFT's volumes", "space_group": "Fm-3m", "cell": {"a": 9.036}, "sites": [["Fr", "8c", 0.25, 0.25, 0.25], ["Cu", "4a", 0, 0, 0], ["F", "24e", 0.2066, 0, 0]]}}, "notes_on_the_results": {"notes": ["Another state ties with parallel spins, which are shown by convention.", "The lowest orders that were compared lie within 1 meV per magnetic atom of each other, so in this method the crystal would order only below about 10 K, if at all, unless other pairs of spins couple more strongly.", "The crystal's relaxation began in space group Fm-3m with 9 atoms in the primitive cell, and didn't keep that symmetry.", "No other structure of this formula was found to lie lower.", "The magnetic order is undecided, since the lowest states are too close to rank with confidence.", "The starting structure's symmetry leaves electrons in a partly filled degenerate level, so strains that split it were tried too, and led to this state.", "The band gap is direct, at the zone-boundary point k = (0, 0, 1). Both edges of the gap belong to the majority spin. Here k is in the reciprocal axes of the conventional cell.", "Spin–orbit coupling changes the gap by at most a third, and on average narrows the direct gaps by under a third of the least one, so the bands are taken not to be inverted by it.", "Without a U, the gap in r²SCAN of a compound with moments on an open d shell can be several times too narrow."]}, "run_times": {"relaxation_and_ground_state": ["The learned potential PET-MAD, first guess at the structure, which DFT may not use (9 atoms): 10 s on 4 vCPUs (AMD EPYC).", "r²SCAN single point, 14 runs: from 3 s (9 atoms, 5×5×5 k-mesh, light settings) to 34 s (9 atoms, 8×8×8 k-mesh, spin-polarised) on 4 vCPUs, summing to 3.6 min.", "r²SCAN single point, 3 runs (18 atoms, 108 k-points, spin-polarised): from 15 s (light settings) to 40 s on 16 vCPUs (Intel Xeon), summing to 71 s.", "r²SCAN relaxation, 2 runs (9 atoms, spin-polarised): 18 s (6×6×6 k-mesh, 5 steps) and 46 s (192 k-points, 10 steps) on 16 vCPUs.", "r²SCAN single point with band energies (9 atoms, 192 k-points, bands at 70 k-points, spin-polarised): 26 s on 16 vCPUs (Intel Xeon).", "r²SCAN single point with band energies, 2 runs (9 atoms, spin-polarised): 13 s (75 k-points, bands at 11 k-points) and 51 s (192 k-points, bands at 17 k-points) on 4 vCPUs.", "r²SCAN+SOC single point with band energies, 2 runs (9 atoms, 75 k-points): 51 s (bands at 11 k-points) and 1.9 min (with a search for the band edges over many further k-points) on 16 vCPUs (Intel Xeon).", "Together these used 1.8 vCPU-hours."]}}